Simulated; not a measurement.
{"series": "Local modes of O_C–O_i in 4H-SiC, by charge", "what_changes": "the charge", "about": "These values are gathered from the members' own records, and the series may have further members that aren't given here. A pair of members is compared in the methods that have both. The methods disagree on it if two put it in opposite orders, each by more than any stated margin, and it's otherwise too close to tell if one is within that margin. Signs are counted likewise. A percentage is null where the mean size is within the margin. Agreement between methods doesn't show that they're right.", "quantities": [{"quantity": "the harmonic wavenumber of the highest local vibrational mode of the defect's light atoms and their neighbours, in cm⁻¹", "methods_and_checks": ["Plane-wave PAW DFT in VASP, by finite displacements, in cells of 64 to 224 sites. Each method relaxes the defect itself, on one fixed lattice. A mode counts as local only outside the host's phonon bands, so a defect with none may still vibrate faster than one whose mode lies in a gap between them. Another method's value is for the mode that is highest in r²SCAN, though it may not be that method's own highest. It's r²SCAN's value times their ratio, which may be from a smaller cell or fewer k-points. A small v is a vacancy. For modes of heavier atoms, r²SCAN passed a check against 45 measured lines in semiconductors, with none in an oxide. It found no mode for one. Its harmonic values of the rest were 2.0% off on average and 9% at worst, and its changes between defects in one host were 8% off, with the right sign in 269 of the 270 that were over 3%. HSE06 was about 2% off, and PBEsol and RPBE 3 to 4% too low."], "members": [{"member": "0", "note": "In r²SCAN it lies 17% above the host's phonon bands. The light atom with the largest share is O (76%), which is nearest to Si at 1.61 Å and Si at 1.62 Å.", "r²SCAN": 1122.0, "HSE06": 1127.0, "PBEsol": 1100.0, "RPBE": 1097.0}, {"member": "+2", "note": "In r²SCAN it lies 21% above the host's phonon bands. The light atom with the largest share is O (70%), which is nearest to C at 1.46 Å and Si at 1.60 Å.", "r²SCAN": 1153.0, "HSE06": 1186.0, "PBEsol": 1136.0, "RPBE": 1128.0}], "agreement": {"margin": 10.0, "all methods": {"on_each_member's_sign": {"agree": 2, "disagree": 0}, "on_each_pair's_order": {"agree": 1, "disagree": 0}}, "HSE06 against r²SCAN": {"on_each_member's_sign": {"agree": 2, "disagree": 0}, "on_each_pair's_order": {"agree": 1, "disagree": 0}, "mean_difference": 19.0, "mean_absolute_difference_as_percent_of_the_mean_size": 1.7, "mean_absolute_difference_in_changes_between_members_as_percent_of_their_mean_size": 90.3}, "PBEsol against r²SCAN": {"on_each_member's_sign": {"agree": 2, "disagree": 0}, "on_each_pair's_order": {"agree": 1, "disagree": 0}, "mean_difference": -19.5, "mean_absolute_difference_as_percent_of_the_mean_size": 1.7, "mean_absolute_difference_in_changes_between_members_as_percent_of_their_mean_size": 16.1}, "RPBE against r²SCAN": {"on_each_member's_sign": {"agree": 2, "disagree": 0}, "on_each_pair's_order": {"agree": 1, "disagree": 0}, "mean_difference": -25.0, "mean_absolute_difference_as_percent_of_the_mean_size": 2.2, "mean_absolute_difference_in_changes_between_members_as_percent_of_their_mean_size": 0.0}}}]}